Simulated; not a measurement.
{"material": "amorphous Ge₃₈Sb₁₄Te₃₂.₂S₁₅.₈", "family": "chalcogenide glasses", "design": {"Ge": 38, "As": 0, "Sb": 14, "Si": 0, "Ga": 0, "chalcogens": {"Te": 67, "S": 33}}, "nominal_atomic_percent": {"Ge": 38, "Sb": 14, "Te": 32.16, "S": 15.84}, "method": "One small cell of this glass, which a learned potential quenched from the melt. r²SCAN-D3 in the DFT code relaxed the atoms without spin, in a cell whose volume the potential had set, and HSE06 was run on the result. A gap lies between a cell's highest filled and lowest empty levels at Γ. The gap without tail states leaves about four orbitals per hundred atoms out of each band. The formation energy is from the elements' crystals, with no correction. The quench is many orders of magnitude faster than any real melt's, and the glass has no hydrogen or pores, so a deposited film may be denser or lighter. This composition may crystallise or unmix when it is really melted. In tests r²SCAN-D3 lowered the potential's resting cells by 20 to 75 meV/atom, so the potential's structures are approximate.", "check_against_measurements": "None of these values has been checked against measurements.", "atoms_in_the_cell": {"Ge": 31, "S": 13, "Sb": 12, "Te": 26}, "shows_crystalline_order": false, "formation_energy_ev_per_atom": -0.017, "r2scan_gap_ev": 0.595, "r2scan_gap_without_tail_states_ev": 1.15, "hse06_gap_ev": 0.895, "hse06_gap_without_tail_states_ev": 1.465, "relaxation": {"converged": true, "steps": 47, "energy_change_ev": -3.062, "largest_force_left_ev_per_angstrom": 0.042}, "structure_from_the_learned_potential": {"cubic_cell_side_angstrom": 13.454, "positions_angstrom": {"Ge": [[6.54, 6.955, 3.351], [10.476, 7.631, 13.379], [5.697, 4.33, 13.446], [5.318, 3.59, 4.262], [10.382, 2.189, 2.237], [12.478, 2.398, 8.11], [10.919, 9.849, 3.741], [4.218, 10.595, 2.272], [5.474, 9.223, 5.868], [2.992, 4.554, 9.61], [0.394, 12.277, 1.618], [8.738, 9.758, 11.031], [1.401, 0.818, 12.024], [11.71, 5.753, 4.436], [8.812, 12.582, 4.785], [9.981, 2.39, 8.156], [12.475, 5.197, 10.944], [4.735, 7.405, 1.629], [2.244, 5.779, 4.299], [0.288, 2.537, 2.944], [6.219, 1.661, 7.258], [9.042, 4.707, 1.843], [7.319, 9.244, 7.522], [2.339, 1.38, 3.843], [8.807, 4.781, 11.755], [11.743, 6.089, 8.684], [12.05, 10.563, 1.661], [8.713, 8.428, 3.574], [9.451, 11.843, 9.849], [2.368, 8.0, 10.885], [4.21, 12.859, 0.694]], "S": [[5.16, 9.352, 0.552], [10.909, 11.684, 5.037], [3.685, 6.847, 9.133], [7.725, 5.864, 0.215], [11.024, 5.342, 12.757], [10.658, 8.498, 10.919], [3.705, 4.512, 3.009], [10.217, 6.625, 2.699], [4.273, 6.145, 13.304], [7.207, 4.74, 3.515], [2.025, 2.217, 5.928], [0.64, 8.388, 9.321], [5.37, 7.045, 5.323]], "Sb": [[12.438, 10.268, 11.502], [5.745, 11.69, 10.244], [1.975, 7.614, 7.418], [6.002, 1.248, 9.961], [2.897, 11.342, 9.822], [10.618, 11.825, 13.247], [8.228, 10.242, 0.155], [8.858, 1.053, 10.279], [6.601, 12.574, 12.848], [0.689, 0.499, 7.123], [5.028, 1.021, 3.417], [11.407, 8.594, 7.587]], "Te": [[8.733, 2.254, 12.799], [8.672, 0.15, 2.247], [1.465, 5.51, 11.841], [4.983, 13.236, 5.923], [3.338, 1.884, 0.116], [0.202, 5.141, 2.507], [5.616, 4.18, 10.626], [6.8, 8.379, 9.927], [6.57, 10.579, 3.852], [2.542, 8.157, 2.856], [8.065, 11.751, 7.62], [1.532, 12.314, 3.948], [2.575, 0.72, 9.331], [12.791, 8.343, 5.071], [12.759, 1.201, 0.856], [11.728, 2.189, 4.582], [8.569, 1.859, 5.977], [9.365, 4.903, 8.552], [9.011, 7.671, 6.19], [0.053, 4.707, 7.326], [3.213, 10.201, 6.866], [11.958, 11.889, 9.112], [1.993, 11.631, 12.91], [12.455, 2.549, 10.732], [5.143, 3.985, 6.848], [13.049, 8.39, 0.553]]}}, "structure_relaxed_by_dft": {"cubic_cell_side_angstrom": 13.454, "positions_angstrom": {"Ge": [[6.619, 7.009, 3.242], [10.5, 7.711, 13.209], [5.798, 4.247, 13.305], [5.46, 3.568, 4.092], [9.642, 2.645, 4.294], [12.877, 2.225, 7.444], [10.476, 9.727, 3.832], [4.119, 10.589, 2.414], [5.675, 9.236, 5.824], [3.198, 4.687, 9.584], [13.282, 12.514, 1.806], [8.68, 9.947, 11.043], [0.514, 13.188, 12.98], [11.515, 5.614, 4.428], [8.341, 12.478, 5.082], [11.057, 2.227, 9.135], [12.812, 5.274, 10.824], [4.721, 7.339, 1.573], [2.459, 5.637, 4.373], [0.22, 2.365, 3.206], [6.139, 1.651, 7.168], [9.045, 4.428, 1.794], [7.316, 9.09, 7.697], [2.548, 1.351, 3.324], [8.902, 4.872, 11.569], [11.989, 5.944, 8.557], [11.572, 10.741, 1.795], [8.682, 8.347, 2.498], [9.359, 12.069, 9.807], [3.033, 8.112, 10.722], [4.089, 12.383, 0.334]], "S": [[4.954, 9.364, 0.61], [10.456, 11.419, 5.285], [3.978, 6.974, 8.717], [7.821, 5.646, 0.194], [11.259, 5.566, 12.493], [10.705, 8.817, 10.899], [3.813, 4.418, 2.868], [10.228, 6.377, 2.501], [4.615, 6.251, 13.092], [7.335, 4.826, 3.593], [2.375, 2.395, 5.655], [1.202, 8.978, 9.399], [5.485, 7.089, 5.243]], "Sb": [[12.182, 10.749, 11.659], [4.961, 11.554, 9.587], [2.117, 7.891, 7.384], [5.46, 1.046, 9.759], [2.08, 11.975, 9.825], [10.189, 12.081, 13.347], [7.836, 10.408, 0.07], [8.657, 1.266, 10.042], [6.232, 12.489, 12.105], [1.683, 0.765, 7.222], [5.566, 1.058, 3.09], [11.393, 8.489, 7.577]], "Te": [[9.028, 2.281, 12.589], [8.512, 0.728, 2.724], [1.799, 5.739, 11.804], [5.11, 13.316, 5.586], [2.678, 1.241, 0.229], [0.206, 4.967, 2.817], [5.78, 4.301, 10.516], [6.901, 8.27, 10.13], [6.753, 10.41, 3.692], [2.504, 7.907, 2.793], [7.761, 11.634, 7.825], [1.431, 12.397, 3.813], [2.528, 1.532, 9.977], [12.55, 8.198, 4.898], [11.945, 1.408, 1.511], [12.029, 1.377, 5.045], [8.752, 1.496, 6.686], [9.857, 4.507, 8.416], [8.993, 7.548, 6.486], [0.349, 4.709, 7.155], [3.354, 10.255, 6.367], [11.897, 12.109, 9.133], [2.188, 11.001, 12.468], [12.843, 2.634, 10.996], [5.457, 4.084, 6.652], [12.824, 8.662, 0.715]]}}, "run_times": ["a learned potential's quench at 0.5 K/ps in LAMMPS, 4 melts to a run, 4 runs (399 to 401 atoms): 6,459 to 6,501 s each on 4 vCPUs (AMD EPYC).", "a learned potential's quench of 6 small cells in LAMMPS (82 atoms): 160 s on 4 vCPUs (AMD EPYC).", "r²SCAN-D3 relaxation, 6 runs (76 to 82 atoms): 86 to 414 s each on 16 vCPUs (AMD EPYC, Intel Xeon).", "r²SCAN-D3 single point, 6 runs (76 to 82 atoms): 9 to 20 s each on 16 vCPUs (AMD EPYC, Intel Xeon).", "HSE06 single point, 6 runs (76 to 82 atoms): 24 to 40 s each on 16 vCPUs (AMD EPYC, Intel Xeon)."]}